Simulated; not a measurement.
{"property": "how strain changes a point defect's energies", "host": "4H-SiC", "formula": "SiC", "defect": "N on a site of C paired with an interstitial H", "symbol": "N_C–H_i", "method": "Plane-wave PAW DFT, in a supercell of 160 sites with one k-point away from Γ, Gaussian smearing of 0.01 eV and no symmetry, at 0 K and without vibrations, dispersion or spin–orbit coupling. Each charge starts from its own lowest site, structure and spin, which a search of many sites, rebonded shapes and random moves had found in r²SCAN and HSE06, without strain and with an older build. HSE06 relaxed the atoms to 0.005 eV/Å without strain, and to 0.01 at each strain of the series. DD-r²SCAN and r²SCAN each moved the atoms again, without strain. Each method has its own lattice and elastic constants, and its cutoff's middle is 510 eV in HSE06, 570 eV in DD-r²SCAN and 570 eV in r²SCAN. DD-r²SCAN is a dielectric-dependent global hybrid on r²SCAN, whose 15.1% of exact exchange is the inverse of r²SCAN's optical permittivity. G₀W₀ gives only the slope of the host's gap, on r²SCAN's orbitals and lattice and among 6×6×2 k-points. Each relaxed cell was searched for lower electronic states. A strained one starts from the unstrained structure and magnetic order, so another form may come lower under strain. Dipoles come from the stress less the perfect supercell's, averaged over the defect's own symmetry. Charged formation energies have Kumagai and Oba's correction, with r²SCAN's static permittivity and its slope in the strain. Their dipoles take the band edge's own slope, in place of the program's estimated offset.", "known_error": "Against measurements, and as a share of their mean size, HSE06 missed the volumes of 12 dopants in Si, Ge, GaAs and diamond by 20% on average, the pressure shifts of 16 levels in Si, Ge, GaAs and InP by 19%, and the traceless dipoles of 6 defects in Si and diamond by 26%, with every clear sign right. Most of those levels' shifts are largely the band's own. No other host was checked, and so no oxide or nitride.", "definitions": "Strain and stress are positive in tension. The conventional cell's a lies along x and its b in the plane of x and y, and tensors are listed as xx, yy, zz, yz, xz and xy. The elastic dipole is minus the formation energy's slope in the strain, with the atoms' chemical potentials fixed. The relaxation volume is that energy's slope in the pressure, where 1 Å³ is 6.24 meV/GPa. It's the crystal's change of volume at a fixed number of sites. An atom's listed neighbours are only its nearest, and may leave out bonds that are over about a tenth longer. A charged defect's values depend on where its electrons go, and have the Fermi level tied to the valence band's top unless they name the conduction band. Where a strain splits either edge, dipoles and slopes take its mean, while the series takes the highest valence state and the lowest conduction one. Under biaxial strain the crystal is a film on the named plane with a free face, and under uniaxial stress a bar along the named direction with free sides, both by linear elasticity. Slopes are for the printed orientation under each equivalent plane or direction. The series takes at each sign the one that lowers the energy most, as if the defect could turn. Each charge is oriented and turned by itself, so the difference of two charges' printed slopes needn't be a level's. The values hold only for the printed form and its copies under the host's symmetry. Any form on an unlike site or along an unlike bond (basal instead of along c, or the reverse) wasn't strained, though it can lie close in energy and have slopes of the other sign.", "notes": ["At the charge +2: In the search this pair lay above its separated parts at every Fermi level, so it isn't bound, and would last only while they can't move.", "At a biaxial strain of +2% in HSE06, the charge +2 may have changed its form, as an atom moved 0.34 Å."], "host_crystal": {"space_group": "P6_3mc", "a_b_c_Å": {"HSE06": [3.073, 3.073, 10.056], "DD-r²SCAN": [3.069, 3.069, 10.048], "r²SCAN": [3.078, 3.078, 10.077]}, "volume_per_atom_Å3": {"HSE06": 10.28, "DD-r²SCAN": 10.25, "r²SCAN": 10.33}, "bulk_modulus_GPa": {"HSE06": 232, "DD-r²SCAN": 235, "r²SCAN": 227}, "elastic_constants_in_HSE06_GPa": {"C11": 528, "C12": 115, "C13": 57, "C33": 577, "C44": 171, "C66": 207}, "band_gap_eV": {"HSE06": 3.15, "DD-r²SCAN": 3.51, "r²SCAN": 2.61}, "gap_under_pressure_meV_per_GPa": {"HSE06": 2.3, "DD-r²SCAN": 3.0, "r²SCAN": 2.3, "G₀W₀": 4.4}, "dipole_to_add_per_unit_charge_for_the_conduction_band_in_HSE06_eV": [-2.6, -2.6, 6.8, 0.0, 0.0, 0.0]}, "states": [{"charge": 2, "net_spin_μB": 0, "structure_in_HSE06": {"point_group_within_0.1_Å": "1", "in_words": "One H lies between the sites, with 1 C at 1.11 Å. One N has 4 Si at 1.88 to 1.91 Å, and lies on a site of C, which in the perfect crystal has 4 neighbours at a mean 1.88 Å.", "nearest_atoms_Å": ["H 0.32 -0.81 1.22", "N -0.32 0.81 -1.22", "C 1.15 -0.06 1.25", "Si 1.24 -0.07 -0.65", "Si -0.33 2.60 -0.58", "Si -1.88 -0.10 -0.57", "Si -0.33 0.80 -3.13"]}, "Bader_charges_and_volumes_in_HSE06": "H +0.03 e and 2.6 Å³; N -2.37 e and 14.4 Å³; the perfect host's C -2.86 e and 16.3 Å³; the perfect host's Si +2.86 e and 4.3 Å³", "elastic_dipole_eV": {"HSE06": [0.8, 3.6, -5.6, -1.2, -0.3, -3.0], "DD-r²SCAN": [1.0, 3.8, -5.5, -1.4, -0.3, -3.0], "r²SCAN": [1.6, 4.5, -5.1, -1.5, -0.3, -2.9]}, "relaxation_volume_Å3": {"HSE06": -0.3, "DD-r²SCAN": -0.2, "r²SCAN": 0.2}, "relaxation_volume_with_the_Fermi_level_at_the_conduction_band_Å3": {"HSE06": 0.4, "DD-r²SCAN": 0.8, "r²SCAN": 0.9}, "slopes_of_the_formation_energy": {"meV_per_%_of_biaxial_strain": {"(0 0 1)": {"HSE06": -55, "DD-r²SCAN": -58, "r²SCAN": -70}}, "meV_per_%_of_strain_under_uniaxial_stress": {"[1 0 0]": {"HSE06": -5, "DD-r²SCAN": -6, "r²SCAN": -11}, "[1 1 0]": {"HSE06": 1, "DD-r²SCAN": 0, "r²SCAN": -6}, "[0 1 0]": {"HSE06": -61, "DD-r²SCAN": -63, "r²SCAN": -67}}}}, {"charge": 0, "net_spin_μB": 0, "structure_in_HSE06": {"point_group_within_0.1_Å": "m", "in_words": "One H lies between the sites, with 2 Si at 1.66 to 1.67 Å and 1 Si at 1.96 Å. One N has 4 Si at 1.84 to 1.92 Å and 1 H at 2.16 Å, and lies on a site of C, which in the perfect crystal has 4 neighbours at a mean 1.88 Å.", "nearest_atoms_Å": ["H -0.75 0.44 0.64", "N 0.75 -0.44 -0.64", "Si 0.55 1.32 0.11", "Si -0.87 -1.14 0.11", "Si 2.23 -1.29 0.05", "Si 0.69 -0.40 -2.48", "Si -2.38 1.37 0.07"]}, "Bader_charges_and_volumes_in_HSE06": "H -0.75 e and 4.5 Å³; N -2.37 e and 13.9 Å³", "elastic_dipole_eV": {"HSE06": [-0.4, -2.2, 1.5, -0.4, 0.6, -1.5], "DD-r²SCAN": [-0.4, -2.3, 1.7, -0.3, 0.6, -1.6], "r²SCAN": [-0.2, -2.0, 1.8, -0.3, 0.5, -1.6]}, "relaxation_volume_Å3": {"HSE06": -0.2, "DD-r²SCAN": -0.2, "r²SCAN": -0.1}, "slopes_of_the_formation_energy": {"meV_per_%_of_biaxial_strain": {"(0 0 1)": {"HSE06": 29, "DD-r²SCAN": 30, "r²SCAN": 25}}, "meV_per_%_of_strain_under_uniaxial_stress": {"[1 0 0], [0 1 0]": {"HSE06": 1, "DD-r²SCAN": 1, "r²SCAN": -1}, "[1 1 0]": {"HSE06": 33, "DD-r²SCAN": 34, "r²SCAN": 32}}}}], "levels": [{"transition": "(+2/0)", "above_the_valence_band_eV": {"HSE06": 1.18, "DD-r²SCAN": 1.29, "r²SCAN": 0.76}, "growth_of_its_distance_from_the_valence_band_meV_per_GPa": {"HSE06": 0, "DD-r²SCAN": 0, "r²SCAN": -1}, "growth_of_its_distance_from_the_conduction_band_meV_per_GPa": {"HSE06": 2, "DD-r²SCAN": 3, "r²SCAN": 3}}], "agreement_of_the_methods": "Each of the defect's volumes and slopes has 3 methods. Of the 6 that aren't close to zero, they agree on every sign, and their range is a median 19% of the largest size.", "series_in_HSE06": {"hydrostatic_pressure": {"volume_change_%": [-1.5, 0.0, 1.5], "pressure_GPa": [3.6, 0.0, -3.38], "band_gap_eV": [3.153, 3.146, 3.138], "charge_+2": {"change_in_formation_energy_meV": [-6, 0, 2], "the_same_at_the_conduction_band_meV": [8, 0, -14], "mean_distance_from_H_to_its_1_nearest_C_Å": [1.114, 1.114, 1.114], "mean_distance_from_N_to_its_4_nearest_Si_Å": [1.892, 1.902, 1.911]}, "charge_0": {"change_in_formation_energy_meV": [-6, 0, 5], "mean_distance_from_H_to_its_2_nearest_Si_Å": [1.663, 1.666, 1.67], "mean_distance_from_N_to_its_4_nearest_Si_Å": [1.875, 1.884, 1.894]}, "(+2/0)_above_the_valence_band_eV": [1.178, 1.178, 1.18]}, "biaxial_strain_on_(0 0 1)": {"strain_%": [-2.0, -1.0, 0.0, 1.0, 2.0], "stress_GPa": [-13.7, -6.58, 0.0, 6.06, 11.62], "volume_change_per_unit_strain": 1.8, "band_gap_eV": [2.986, 3.073, 3.146, 3.145, 3.042], "rise_of_the_valence_top_beyond_its_mean_slope_meV": [13, 3, 0, 64, 161], "charge_+2": {"change_in_formation_energy_meV": [116, 56, 0, 57, 137], "the_same_at_the_conduction_band_meV": [-204, -90, 0, 55, -71], "mean_distance_from_H_to_its_1_nearest_C_Å": [1.112, 1.114, 1.114, 1.113, 1.108], "mean_distance_from_N_to_its_4_nearest_Si_Å": [1.879, 1.891, 1.902, 1.913, 1.923]}, "charge_0": {"change_in_formation_energy_meV": [-78, -34, 0, 25, 41], "mean_distance_from_H_to_its_2_nearest_Si_Å": [1.653, 1.66, 1.666, 1.673, 1.68], "mean_distance_from_N_to_its_4_nearest_Si_Å": [1.862, 1.873, 1.884, 1.896, 1.907]}, "(+2/0)_above_the_valence_band_eV": [1.081, 1.133, 1.178, 1.162, 1.13]}, "uniaxial_stress_along_[1 0 0]_unless_another_is_named": {"strain_%": [-1.0, 0.0, 1.0], "stress_GPa": [-5.12, 0.0, 4.87], "volume_change_per_unit_strain": 0.71, "band_gap_eV": [3.04, 3.146, 3.069], "rise_of_the_valence_top_beyond_its_mean_slope_meV": [55, 0, 50], "charge_+2": {"direction": ["[1 1 0]", null, "[0 1 0]"], "change_in_formation_energy_meV": [105, 0, 34], "the_same_at_the_conduction_band_meV": [-107, 0, -120], "mean_distance_from_H_to_its_1_nearest_C_Å": [1.114, 1.114, 1.113], "mean_distance_from_N_to_its_4_nearest_Si_Å": [1.897, 1.902, 1.906]}, "charge_0": {"direction": ["[1 1 0]", null, "[1 0 0]"], "change_in_formation_energy_meV": [-34, 0, 0], "mean_distance_from_H_to_its_2_nearest_Si_Å": [1.654, 1.666, 1.664], "mean_distance_from_N_to_its_4_nearest_Si_Å": [1.88, 1.884, 1.889]}, "(+2/0)_above_the_valence_band_eV": [1.108, 1.178, 1.161]}}, "run_times": ["HSE06 relaxation and search for lower states of the perfect supercell, in the DFT code (160 atoms): 21 s on one H100.", "HSE06 relaxation and search for lower states, in the DFT code, 2 runs (161 atoms): 1,347 to 2,147 s each on 8 vCPUs (Intel Xeon).", "HSE06 relaxations and searches for lower states under strain of the perfect supercell, in the DFT code, 5 runs (160 atoms): 33 to 60 s each on one H200.", "HSE06 relaxations and searches for lower states under strain, in the DFT code (161 atoms): 147 s on one H100.", "HSE06 relaxations and searches for lower states under strain, in the DFT code (161 atoms): 9,604 s on 8 vCPUs (Intel Xeon).", "DD-r²SCAN relaxation and search for lower states of the perfect supercell, in the DFT code (160 atoms): 26 s on one H100.", "DD-r²SCAN relaxation and search for lower states, in the DFT code, 2 runs (161 atoms): 29 s each on one H100.", "r²SCAN relaxation and search for lower states of the perfect supercell, in the DFT code (160 atoms): 89 s on 8 vCPUs (AMD EPYC).", "r²SCAN relaxation and search for lower states, in the DFT code, 2 runs (161 atoms): 107 to 116 s each on 8 vCPUs (AMD EPYC 9755)."]}